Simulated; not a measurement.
{"material": "P4/nmm SnO(001) on P6₃mc InN(11-20)", "family": "junctions of semiconductors and insulators", "design": {"substrate": "InN", "film": "SnO", "fit": 1}, "method": "One abrupt interface between two stoichiometric slabs in vacuum, at 0 K, with the film strained to the substrate. Indices are on the axes of each space group's standard setting. Each crystal was relaxed beforehand in r²SCAN+rVV10 in VASP. The learned potential PET-MAD ranked its faces and endings, and with D3 chose the arrangement, and but for magnetic metals and some other magnets set the film's thinning and inner displacements and each slab's far face, which DFT holds as they are. r²SCAN+rVV10 in our DFT code (PAW, 480 eV, dipole correction) relaxed up to 6 Å on each side of the interface, and the same atoms of each slab alone, for up to three pairs of endings. The values are those of the pair with the highest work of separation less the cost of its two cuts, which is the potential's less what the bare slabs gain in DFT. Band edges are those of the unstrained bulk crystals in HSE06, plus any spin–orbit shift from r²SCAN in VASP, lined up by the atoms' potentials in each slab's middle, and followed to the interface along any field there.", "check_against_measurements": {"summary": "The valence offsets were compared with published measurements on 103 pairs, whatever face was measured, and the conduction offsets on 40, many of them derived from measured gaps. They were 0.91 and 0.93 eV off (root mean square). Half of the valence offsets were within 0.38 eV, but 19 missed by over 1 eV, and the worst by 3.9 eV. Sorted afterwards, those with a face that is said to be made neutral by a partly filled plane, or with a warning of a field, did no better than predicting no change, and those with a gap of over 6 eV were about 1.2 eV off. The work and the dipole are unchecked. About a fifth of the library was added after this comparison: most of its magnets, ordered alloys and semimetals, every crystal of over 24 atoms, and those with Pr, Nd or a noble gas.", "properties": {"valence offset": {"bar": "missed, with a mean error in a change of 0.92 eV, against a bar of 0.35 and 1.76 for predicting no change", "least_change_taken_as_resolved": "0.95 eV"}, "conduction offset": {"bar": "missed, with a mean error in a change of 0.70 eV, against a bar of 0.35 and 1.42 for predicting no change", "least_change_taken_as_resolved": "0.95 eV"}}}, "warnings": ["Nothing tests how far the two crystals would react in time, or whether this interface could be grown. Other faces, endings or oxygen contents can give very different values."], "caution": "Some of these results are doubtful; see the notes after them.", "substrate": {"formula": "InN", "space_group": "P6_3mc", "lattice_lengths_A": [3.54, 3.54, 5.723], "face": "(11-20)", "cells_in_the_ending": 1, "outer_planes_before_relaxing": "In₂N₂, In₂N₂ at 1.8 Å", "on_the_relaxed_bare_face": "each element's outermost atom lies at a depth of 0.0 Å for N and 0.2 Å for In", "hse06_gap_eV": 0.68, "r2scan_rvv10_gap_without_spin_orbit_coupling_eV": 0.04, "spin_orbit_coupling_included": true, "bare_ionisation_energy_eV": 5.95, "bare_electron_affinity_eV": 5.27}, "film": {"formula": "SnO", "space_group": "P4/nmm", "lattice_lengths_A": [3.797, 3.797, 4.771], "face": "(001)", "cells_in_the_ending": 1, "outer_planes_before_relaxing": "Sn, O₂ at 1.2 Å, Sn at 2.3 Å", "on_the_relaxed_bare_face": "each element's outermost atom lies at a depth of 0.0 Å for Sn and 1.1 Å for O", "note": "The lattice lengths are the unstrained crystal's, and the bare levels the strained film's.", "hse06_gap_eV": 0.24, "r2scan_rvv10_gap_without_spin_orbit_coupling_eV": -0.01, "spin_orbit_coupling_included": true, "bare_ionisation_energy_eV": 4.38, "bare_electron_affinity_eV": 4.13}, "fit": "5 cells of SnO(001) on 2 of InN(11-20), with [2-10] along [1-101], in 70.2 Å² and 204 atoms; the film is strained by +2.1% and −4.7% in the plane and +1.3% along its normal", "values": {"valence_offset_eV": 1.11, "conduction_offset_eV": 0.67, "work_of_separation_J_per_m2": 0.63, "shortest_distance_across_A": 2.19, "interface_dipole_eV": -0.47, "alignment": "a broken gap (type III), with the lower conduction edge in InN and the higher valence edge in SnO"}, "standard_errors": {"valence_offset_eV": 0.2, "conduction_offset_eV": 0.2, "interface_dipole_eV": 0.2}, "definitions": {"valence_offset_eV": "The film's valence edge less the substrate's.", "conduction_offset_eV": "The film's conduction edge less the substrate's.", "work_of_separation_J_per_m2": "The energy to part the interface into two relaxed slabs, with the film still strained.", "shortest_distance_across_A": "The shortest distance between an atom of the substrate and one of the film.", "interface_dipole_eV": "How far joining raises the film's levels against the substrate's, from where a common vacuum level puts them.", "standard_errors": "Rough allowances for tied endings, a field in a slab, charge in r²SCAN's bands or a semimetal's gap on the k-mesh. They aren't statistical, and leave out the method's own error."}, "search": ["the learned potential PET-MAD, with D3's dispersion, relaxed 32 placings, and has a work of separation of 0.57 J/m² for this one", "InN ends, before relaxing and in one cell of its face, in In₂N₂, In₂N₂ at 1.8 Å", "SnO ends, before relaxing and in one cell of its face, in Sn, O₂ at 1.2 Å, Sn at 2.3 Å"], "other_endings": [], "bonding": "shortest distance across 2.19 Å (Sn–N, the film's atom first); contacts within 1.17 times their covalent radii and 0.7 Å of both atoms' shortest: Sn–N 2.8 per nm² at 2.19–2.31 Å, Sn–In 4.3 per nm² at 2.79–2.94 Å", "structure": {"cell_A": [[5.723, 6.132, 0.0], [-5.723, 6.132, 0.0], [0.0, 0.0, 60.48]], "symbols": "In In N N In In N N In In N N In In N N In In N N In In N N In In N N In In N N In In N N In In N N In In N N In In N N In In N N In In N N In In N N In In N N In In N N In In N N In In N N In In N N In In N N In In N N In In N N In In N N In In N N In In N N Sn O O Sn Sn O O Sn Sn O O Sn Sn O O Sn Sn O O Sn Sn O O Sn Sn O O Sn Sn O O Sn Sn O O Sn Sn O O Sn Sn O O Sn Sn O O Sn Sn O O Sn Sn O O Sn Sn O O Sn Sn O O Sn Sn O O Sn Sn O O Sn Sn O O Sn Sn O O Sn Sn O O Sn Sn O O Sn Sn O O Sn Sn O O Sn Sn O O Sn", "substrate_atoms": 104, "positions_from_the_learned_potential_A": [[-0.12, 3.88, 7.59], [-2.99, 8.38, 7.59], [3.57, 4.13, 7.34], [0.71, 2.0, 7.34], [0.01, 0.99, 9.09], [2.87, 5.14, 9.09], [-2.15, 7.16, 9.14], [0.71, 5.1, 9.14], [0.0, 4.08, 10.93], [-2.86, 8.19, 10.93], [3.56, 4.1, 10.89], [0.7, 2.03, 10.89], [0.01, 1.02, 12.67], [2.87, 5.11, 12.67], [-2.16, 7.15, 12.67], [0.7, 5.11, 12.67], [0.01, 4.09, 14.44], [-2.85, 8.18, 14.44], [3.57, 4.09, 14.44], [0.7, 2.04, 14.44], [0.01, 1.02, 16.21], [2.87, 5.11, 16.21], [-2.16, 7.15, 16.21], [0.7, 5.11, 16.21], [0.01, 4.09, 17.98], [-2.85, 8.18, 17.98], [3.57, 4.09, 17.98], [0.7, 2.04, 17.98], [0.01, 1.02, 19.75], [2.87, 5.11, 19.75], [-2.16, 7.15, 19.75], [0.7, 5.11, 19.75], [0.01, 4.09, 21.52], [-2.85, 8.18, 21.52], [3.57, 4.09, 21.52], [0.7, 2.04, 21.52], [0.01, 1.02, 23.29], [2.87, 5.11, 23.29], [-2.16, 7.15, 23.29], [0.7, 5.11, 23.29], [-0.01, 4.07, 25.01], [-2.85, 8.2, 25.04], [3.58, 4.11, 25.06], [0.7, 2.03, 25.09], [0.02, 0.99, 26.86], [2.86, 5.12, 26.85], [-2.17, 7.13, 26.78], [0.7, 5.12, 26.74], [0.07, 4.03, 28.43], [-2.81, 8.14, 28.55], [3.43, 4.05, 28.58], [0.75, 1.99, 28.67], [-0.12, 10.01, 7.59], [2.74, 8.38, 7.59], [-2.15, 4.13, 7.34], [0.71, 8.13, 7.34], [0.01, 7.13, 9.09], [-2.85, 5.14, 9.09], [3.57, 7.16, 9.14], [0.71, 11.23, 9.14], [0.0, 10.21, 10.93], [2.87, 8.19, 10.93], [-2.17, 4.1, 10.89], [0.7, 8.16, 10.89], [0.01, 7.15, 12.67], [-2.85, 5.11, 12.67], [3.57, 7.15, 12.67], [0.7, 11.24, 12.67], [0.01, 10.22, 14.44], [2.87, 8.18, 14.44], [-2.16, 4.09, 14.44], [0.7, 8.18, 14.44], [0.01, 7.15, 16.21], [-2.85, 5.11, 16.21], [3.57, 7.15, 16.21], [0.7, 11.24, 16.21], [0.01, 10.22, 17.98], [2.87, 8.18, 17.98], [-2.16, 4.09, 17.98], [0.7, 8.18, 17.98], [0.01, 7.15, 19.75], [-2.85, 5.11, 19.75], [3.57, 7.15, 19.75], [0.7, 11.24, 19.75], [0.01, 10.22, 21.52], [2.87, 8.18, 21.52], [-2.16, 4.09, 21.52], [0.7, 8.18, 21.52], [0.01, 7.15, 23.29], [-2.85, 5.11, 23.29], [3.57, 7.15, 23.29], [0.7, 11.24, 23.29], [0.02, 10.22, 25.06], [2.87, 8.17, 25.05], [-2.18, 4.08, 25.09], [0.71, 8.18, 25.04], [0.01, 7.15, 26.82], [-2.84, 5.11, 26.87], [3.58, 7.18, 26.88], [0.71, 11.23, 26.9], [-0.18, 10.07, 28.49], [2.78, 8.34, 28.5], [-2.07, 4.24, 28.73], [0.69, 8.16, 28.53], [1.12, 10.88, 53.14], [-0.6, 11.49, 51.91], [0.55, 9.04, 52.02], [-1.17, 9.65, 50.8], [1.13, 10.87, 48.18], [-0.59, 11.48, 46.96], [0.56, 9.03, 47.07], [-1.16, 9.64, 45.85], [1.13, 10.87, 43.35], [-0.59, 11.48, 42.13], [0.56, 9.03, 42.23], [-1.16, 9.64, 41.02], [1.13, 10.87, 38.52], [-0.59, 11.48, 37.3], [0.56, 9.03, 37.4], [-1.16, 9.64, 36.19], [-4.37, 4.93, 33.23], [-0.65, 11.32, 32.68], [0.82, 8.99, 32.42], [-1.03, 9.8, 31.3], [-1.17, 3.52, 53.14], [-2.89, 4.13, 51.91], [3.98, 7.81, 52.02], [2.27, 8.43, 50.8], [-1.16, 3.51, 48.18], [-2.88, 4.12, 46.96], [3.99, 7.8, 47.07], [2.27, 8.42, 45.85], [-1.16, 3.51, 43.35], [-2.88, 4.12, 42.13], [3.99, 7.8, 42.23], [2.27, 8.42, 41.02], [-1.16, 3.51, 38.52], [-2.88, 4.12, 37.3], [3.99, 7.8, 37.4], [2.27, 8.42, 36.19], [-1.05, 3.73, 33.16], [-2.75, 4.25, 31.78], [3.77, 7.98, 32.83], [2.45, 8.33, 31.28], [-0.02, 7.2, 53.14], [-1.74, 7.81, 51.91], [-0.6, 5.36, 52.02], [-2.31, 5.97, 50.8], [-0.02, 7.19, 48.18], [-1.73, 7.8, 46.96], [-0.59, 5.35, 47.07], [-2.31, 5.96, 45.85], [-0.02, 7.19, 43.35], [-1.73, 7.8, 42.13], [-0.59, 5.35, 42.23], [-2.31, 5.96, 41.02], [-0.02, 7.19, 38.52], [-1.73, 7.8, 37.3], [-0.59, 5.35, 37.4], [-2.31, 5.96, 36.19], [-0.05, 7.14, 33.27], [-1.65, 8.06, 32.29], [-0.58, 5.6, 31.74], [-2.26, 5.81, 30.42], [3.41, 5.97, 53.14], [1.69, 6.59, 51.91], [2.84, 4.13, 52.02], [1.12, 4.75, 50.8], [3.42, 5.96, 48.18], [1.7, 6.58, 46.96], [2.84, 4.12, 47.07], [1.13, 4.74, 45.85], [3.42, 5.96, 43.35], [1.7, 6.58, 42.13], [2.84, 4.12, 42.23], [1.13, 4.74, 41.02], [3.42, 5.96, 38.52], [1.7, 6.58, 37.3], [2.84, 4.12, 37.4], [1.13, 4.74, 36.19], [3.39, 6.04, 33.6], [1.81, 6.46, 32.1], [2.7, 4.05, 32.03], [1.23, 4.87, 30.85], [-3.46, 8.43, 53.14], [0.55, 2.91, 51.91], [-4.03, 6.59, 52.02], [-0.02, 1.07, 50.8], [-3.45, 8.42, 48.18], [0.56, 2.9, 46.96], [-4.02, 6.58, 47.07], [-0.02, 1.06, 45.85], [-3.45, 8.42, 43.35], [0.56, 2.9, 42.13], [-4.02, 6.58, 42.23], [-0.02, 1.06, 41.02], [-3.45, 8.42, 38.52], [0.56, 2.9, 37.3], [-4.02, 6.58, 37.4], [-0.02, 1.06, 36.19], [-3.61, 8.36, 33.02], [0.32, 2.97, 31.65], [-4.06, 6.61, 31.67], [-0.06, 1.15, 30.5]], "relaxed_positions_A": [[-0.12, 3.88, 7.59], [-2.99, 8.38, 7.59], [3.57, 4.13, 7.34], [0.71, 2.0, 7.34], [0.01, 0.99, 9.09], [2.87, 5.14, 9.09], [-2.15, 7.16, 9.14], [0.71, 5.1, 9.14], [0.0, 4.08, 10.93], [-2.86, 8.19, 10.93], [3.56, 4.1, 10.89], [0.7, 2.03, 10.89], [0.01, 1.02, 12.67], [2.87, 5.11, 12.67], [-2.16, 7.15, 12.67], [0.7, 5.11, 12.67], [0.01, 4.09, 14.44], [-2.85, 8.18, 14.44], [3.57, 4.09, 14.44], [0.7, 2.04, 14.44], [0.01, 1.02, 16.21], [2.87, 5.11, 16.21], [-2.16, 7.15, 16.21], [0.7, 5.11, 16.21], [0.01, 4.09, 17.98], [-2.85, 8.18, 17.98], [3.57, 4.09, 17.98], [0.7, 2.04, 17.98], [0.01, 1.02, 19.75], [2.87, 5.11, 19.75], [-2.16, 7.15, 19.75], [0.7, 5.11, 19.75], [0.01, 4.09, 21.52], [-2.85, 8.18, 21.52], [3.57, 4.09, 21.52], [0.7, 2.04, 21.52], [0.01, 1.02, 23.29], [2.87, 5.11, 23.29], [-2.16, 7.15, 23.29], [0.7, 5.11, 23.29], [-0.02, 4.07, 25.02], [-2.86, 8.21, 25.04], [3.58, 4.12, 25.06], [0.69, 2.03, 25.08], [0.02, 1.01, 26.87], [2.86, 5.12, 26.86], [-2.17, 7.14, 26.77], [0.7, 5.12, 26.73], [0.07, 4.06, 28.45], [-2.82, 8.13, 28.56], [3.45, 4.04, 28.58], [0.74, 2.02, 28.67], [-0.12, 10.01, 7.59], [2.74, 8.38, 7.59], [-2.15, 4.13, 7.34], [0.71, 8.13, 7.34], [0.01, 7.13, 9.09], [-2.85, 5.14, 9.09], [3.57, 7.16, 9.14], [0.71, 11.23, 9.14], [0.0, 10.21, 10.93], [2.87, 8.19, 10.93], [-2.17, 4.1, 10.89], [0.7, 8.16, 10.89], [0.01, 7.15, 12.67], [-2.85, 5.11, 12.67], [3.57, 7.15, 12.67], [0.7, 11.24, 12.67], [0.01, 10.22, 14.44], [2.87, 8.18, 14.44], [-2.16, 4.09, 14.44], [0.7, 8.18, 14.44], [0.01, 7.15, 16.21], [-2.85, 5.11, 16.21], [3.57, 7.15, 16.21], [0.7, 11.24, 16.21], [0.01, 10.22, 17.98], [2.87, 8.18, 17.98], [-2.16, 4.09, 17.98], [0.7, 8.18, 17.98], [0.01, 7.15, 19.75], [-2.85, 5.11, 19.75], [3.57, 7.15, 19.75], [0.7, 11.24, 19.75], [0.01, 10.22, 21.52], [2.87, 8.18, 21.52], [-2.16, 4.09, 21.52], [0.7, 8.18, 21.52], [0.01, 7.15, 23.29], [-2.85, 5.11, 23.29], [3.57, 7.15, 23.29], [0.7, 11.24, 23.29], [0.02, 10.23, 25.07], [2.87, 8.16, 25.07], [-2.18, 4.08, 25.09], [0.71, 8.18, 25.03], [-0.0, 7.16, 26.8], [-2.84, 5.12, 26.87], [3.58, 7.19, 26.89], [0.71, 11.24, 26.89], [-0.17, 10.07, 28.48], [2.78, 8.35, 28.51], [-2.07, 4.26, 28.74], [0.69, 8.17, 28.5], [1.15, 10.89, 53.03], [-0.57, 11.51, 51.8], [0.58, 9.05, 51.91], [-1.14, 9.67, 50.69], [1.16, 10.88, 48.07], [-0.56, 11.5, 46.86], [0.58, 9.04, 46.96], [-1.13, 9.66, 45.74], [1.16, 10.88, 43.24], [-0.56, 11.5, 42.02], [0.58, 9.04, 42.13], [-1.13, 9.66, 40.91], [1.16, 10.88, 38.41], [-0.56, 11.5, 37.19], [0.58, 9.04, 37.29], [-1.13, 9.66, 36.08], [-4.37, 4.91, 33.24], [-0.65, 11.28, 32.64], [0.85, 8.95, 32.45], [-1.0, 9.74, 31.28], [-1.14, 3.53, 53.03], [-2.86, 4.15, 51.8], [4.01, 7.83, 51.91], [2.29, 8.44, 50.69], [-1.13, 3.52, 48.07], [-2.85, 4.14, 46.86], [4.02, 7.82, 46.96], [2.3, 8.43, 45.74], [-1.13, 3.52, 43.24], [-2.85, 4.14, 42.02], [4.02, 7.82, 42.13], [2.3, 8.43, 40.91], [-1.13, 3.52, 38.41], [-2.85, 4.14, 37.19], [4.02, 7.82, 37.29], [2.3, 8.43, 36.08], [-1.06, 3.71, 33.15], [-2.76, 4.23, 31.79], [3.83, 7.94, 32.77], [2.44, 8.28, 31.29], [0.0, 7.21, 53.03], [-1.71, 7.83, 51.8], [-0.57, 5.37, 51.91], [-2.28, 5.99, 50.69], [0.01, 7.2, 48.07], [-1.7, 7.82, 46.86], [-0.56, 5.36, 46.96], [-2.28, 5.98, 45.74], [0.01, 7.2, 43.24], [-1.7, 7.82, 42.02], [-0.56, 5.36, 42.13], [-2.28, 5.98, 40.91], [0.01, 7.2, 38.41], [-1.7, 7.82, 37.19], [-0.56, 5.36, 37.29], [-2.28, 5.98, 36.08], [-0.04, 7.13, 33.33], [-1.61, 8.03, 32.32], [-0.59, 5.59, 31.78], [-2.25, 5.8, 30.45], [3.44, 5.99, 53.03], [1.72, 6.6, 51.8], [2.87, 4.15, 51.91], [1.15, 4.76, 50.69], [3.45, 5.98, 48.07], [1.73, 6.59, 46.86], [2.87, 4.14, 46.96], [1.16, 4.75, 45.74], [3.45, 5.98, 43.24], [1.73, 6.59, 42.02], [2.87, 4.14, 42.13], [1.16, 4.75, 40.91], [3.45, 5.98, 38.41], [1.73, 6.59, 37.19], [2.87, 4.14, 37.29], [1.16, 4.75, 36.08], [3.46, 6.05, 33.64], [1.84, 6.41, 32.17], [2.73, 3.97, 31.92], [1.23, 4.87, 30.86], [-3.43, 8.44, 53.03], [0.58, 2.92, 51.8], [-4.0, 6.6, 51.91], [0.01, 1.08, 50.69], [-3.42, 8.43, 48.07], [0.58, 2.91, 46.86], [-3.99, 6.59, 46.96], [0.01, 1.07, 45.74], [-3.42, 8.43, 43.24], [0.58, 2.91, 42.02], [-3.99, 6.59, 42.13], [0.01, 1.07, 40.91], [-3.42, 8.43, 38.41], [0.58, 2.91, 37.19], [-3.99, 6.59, 37.29], [0.01, 1.07, 36.08], [-3.58, 8.35, 33.01], [0.32, 2.98, 31.65], [-4.04, 6.61, 31.71], [-0.05, 1.15, 30.51]], "largest_force_eV_per_A": 0.025}, "notes_on_the_results": {"warnings": ["r²SCAN all but closes InN's gap, so its edges are less sure.", "r²SCAN all but closes SnO's gap, so its edges are less sure.", "In r²SCAN's narrower gaps the two crystals' bands overlap, so charge that passes between them may make the offsets too small.", "The crystals have begun to react or mix, and the values include that. These atoms have lost at least half of their shortest bonds to their own crystal, and are bonded to the other: 1 Sn of SnO (from O to N)."]}, "run_times": ["structure search with the learned potential PET-MAD and D3 (204 atoms): 477 s on 16 vCPUs (AMD EPYC).", "r²SCAN+rVV10 potentials and edges of a bulk crystal in our DFT code, 2 runs (4 atoms): 4 to 7 s each on 16 vCPUs (AMD EPYC, Intel Xeon).", "HSE06 band edges of a bulk crystal in our DFT code, 2 runs (4 atoms): 6 to 8 s each on 16 vCPUs (AMD EPYC).", "r²SCAN+rVV10 relaxation of a slab in our DFT code, 3 runs (100 to 204 atoms): 65 to 437 s each on 16 vCPUs (AMD EPYC, Intel Xeon).", "r²SCAN+rVV10 single point of a slab in our DFT code (204 atoms): 419 s on 60 vCPUs (Intel Xeon).", "r²SCAN+rVV10 single point of a slab in our DFT code, 2 runs (100 to 104 atoms): 68 to 124 s each on 16 vCPUs (AMD EPYC)."]}